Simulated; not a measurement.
{"series": "The (110) films of IrAl (CsCl type), with H on the upper face", "what_changes": "the thickness", "about": "These values are gathered from the members' own records, and the series may have further members that aren't given here. A pair of members is compared in the methods that have both. The methods disagree on it if two put it in opposite orders, each by more than any stated margin, and it's otherwise too close to tell if one is within that margin. Signs are counted likewise. A percentage is null where the mean size is within the margin. Agreement between methods doesn't show that they're right.", "quantities": [{"quantity": "the ballistic conductance per area along [001], in 1/(fΩ m²)", "methods_and_checks": ["Plane-wave DFT in VASP, for perfect, free-standing cuts through the crystal, relaxed in r²SCAN, and scaled to each other method's lattice. The cover has one atom in each repeat of the bare film, or 7.9 per nm². It's perfectly ordered, so it changes the bands but scatters nothing. Its atoms lie 3.0 Å apart, in rows that are 4.2 Å apart and run at 0° to [001] and 90° to [1-10]. PBEsol+SOC has spin–orbit coupling. Sizes are nominal. The ballistic conductance counts the open channels at 300 K, and isn't a resistivity. It hasn't been checked against measurements."], "members": [{"member": "0.64 nm, of Al3Ir3H", "r²SCAN": 0.923, "PBEsol": 0.92, "RPBE": 0.887, "PBEsol+SOC": 0.894}, {"member": "1.06 nm, of Al5Ir5H", "r²SCAN": 0.623, "PBEsol": 0.631, "RPBE": 0.613, "PBEsol+SOC": 0.613}], "agreement": {"margin": 0.01, "all methods": {"on_each_member's_sign": {"agree": 2, "disagree": 0}, "on_each_pair's_order": {"agree": 1, "disagree": 0}}, "PBEsol against r²SCAN": {"on_each_member's_sign": {"agree": 2, "disagree": 0}, "on_each_pair's_order": {"agree": 1, "disagree": 0}, "mean_difference": 0.0025, "mean_absolute_difference_as_percent_of_the_mean_size": 0.7, "mean_absolute_difference_in_changes_between_members_as_percent_of_their_mean_size": 3.7}, "RPBE against r²SCAN": {"on_each_member's_sign": {"agree": 2, "disagree": 0}, "on_each_pair's_order": {"agree": 1, "disagree": 0}, "mean_difference": -0.023, "mean_absolute_difference_as_percent_of_the_mean_size": 3.0, "mean_absolute_difference_in_changes_between_members_as_percent_of_their_mean_size": 8.7}, "PBEsol+SOC against r²SCAN": {"on_each_member's_sign": {"agree": 2, "disagree": 0}, "on_each_pair's_order": {"agree": 1, "disagree": 0}, "mean_difference": -0.0195, "mean_absolute_difference_as_percent_of_the_mean_size": 2.5, "mean_absolute_difference_in_changes_between_members_as_percent_of_their_mean_size": 6.3}}}, {"quantity": "the ballistic conductance per area along [1-10], in 1/(fΩ m²)", "methods_and_checks": ["Plane-wave DFT in VASP, for perfect, free-standing cuts through the crystal, relaxed in r²SCAN, and scaled to each other method's lattice. The cover has one atom in each repeat of the bare film, or 7.9 per nm². It's perfectly ordered, so it changes the bands but scatters nothing. Its atoms lie 3.0 Å apart, in rows that are 4.2 Å apart and run at 0° to [001] and 90° to [1-10]. PBEsol+SOC has spin–orbit coupling. Sizes are nominal. The ballistic conductance counts the open channels at 300 K, and isn't a resistivity. It hasn't been checked against measurements."], "members": [{"member": "0.64 nm, of Al3Ir3H", "r²SCAN": 0.532, "PBEsol": 0.528, "RPBE": 0.503, "PBEsol+SOC": 0.512}, {"member": "1.06 nm, of Al5Ir5H", "r²SCAN": 0.418, "PBEsol": 0.425, "RPBE": 0.408, "PBEsol+SOC": 0.42}], "agreement": {"margin": 0.009, "all methods": {"on_each_member's_sign": {"agree": 2, "disagree": 0}, "on_each_pair's_order": {"agree": 1, "disagree": 0}}, "PBEsol against r²SCAN": {"on_each_member's_sign": {"agree": 2, "disagree": 0}, "on_each_pair's_order": {"agree": 1, "disagree": 0}, "mean_difference": 0.0015, "mean_absolute_difference_as_percent_of_the_mean_size": 1.2, "mean_absolute_difference_in_changes_between_members_as_percent_of_their_mean_size": 9.6}, "RPBE against r²SCAN": {"on_each_member's_sign": {"agree": 2, "disagree": 0}, "on_each_pair's_order": {"agree": 1, "disagree": 0}, "mean_difference": -0.0195, "mean_absolute_difference_as_percent_of_the_mean_size": 4.1, "mean_absolute_difference_in_changes_between_members_as_percent_of_their_mean_size": 16.7}, "PBEsol+SOC against r²SCAN": {"on_each_member's_sign": {"agree": 2, "disagree": 0}, "on_each_pair's_order": {"agree": 1, "disagree": 0}, "mean_difference": -0.009, "mean_absolute_difference_as_percent_of_the_mean_size": 2.3, "mean_absolute_difference_in_changes_between_members_as_percent_of_their_mean_size": 19.3}}}, {"quantity": "the adsorption energy over half a molecule, in eV", "methods_and_checks": ["Plane-wave DFT in VASP, for perfect, free-standing cuts through the crystal, relaxed in r²SCAN, and scaled to each other method's lattice. The cover has one atom in each repeat of the bare film, or 7.9 per nm². It's perfectly ordered, so it changes the bands but scatters nothing. Its atoms lie 3.0 Å apart, in rows that are 4.2 Å apart and run at 0° to [001] and 90° to [1-10]. PBEsol+SOC has spin–orbit coupling. Sizes are nominal. The ballistic conductance counts the open channels at 300 K, and isn't a resistivity. It hasn't been checked against measurements."], "members": [{"member": "0.64 nm, of Al3Ir3H", "r²SCAN": -0.67, "PBEsol": -0.78, "RPBE": -0.5}, {"member": "1.06 nm, of Al5Ir5H", "r²SCAN": -0.71, "PBEsol": -0.81, "RPBE": -0.52}], "agreement": {"margin": 0.03, "all methods": {"on_each_member's_sign": {"agree": 2, "disagree": 0}, "on_each_pair's_order": {"agree": 0, "disagree": 0, "too_close_to_tell": 1}}, "PBEsol against r²SCAN": {"on_each_member's_sign": {"agree": 2, "disagree": 0}, "on_each_pair's_order": {"agree": 0, "disagree": 0, "too_close_to_tell": 1}, "mean_difference": -0.105, "mean_absolute_difference_as_percent_of_the_mean_size": 15.2, "mean_absolute_difference_in_changes_between_members_as_percent_of_their_mean_size": 25.0}, "RPBE against r²SCAN": {"on_each_member's_sign": {"agree": 2, "disagree": 0}, "on_each_pair's_order": {"agree": 0, "disagree": 0, "too_close_to_tell": 1}, "mean_difference": 0.18, "mean_absolute_difference_as_percent_of_the_mean_size": 26.1, "mean_absolute_difference_in_changes_between_members_as_percent_of_their_mean_size": 50.0}}}]}